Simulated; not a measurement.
{"formula": "Ba7Pd(BO3)6", "space_group": "R-3", "property": "surface energy and band edges", "of": {"face": "(4 -3 -1 1)", "terminations": ["PdO (out of PdO2), with O at 0.30 Å beneath it as cut", "O (out of PdO2), with O at 0.27 Å beneath it as cut"]}, "method": {"name": "r²SCAN on a slab", "program": "dft"}, "notes": ["The cut shares one plane's atoms unevenly between the two sides, and a face that ends in a whole plane can have very different values.", "The cut breaks 14.0 Ba–O (2.64 to 3.03 Å), 1.9 Pd–O (2.05 Å) and 1.3 B–O (1.37 Å) bonds per nm², for the two new faces together.", "The slab's two sides differ, so its energy and stress are their means, and any pair of numbers is in the order of the terminations.", "The slab is bare and stoichiometric. A learned potential (PET-OMat) chose its cut.", "The remaining notes are on the crystal's structure and ground state.", "In our tests on compounds of Rh, Ir, Pd, Pt or Au with oxygen or a halogen, the gap in r²SCAN was typically 30 to 50% narrower than HSE06's, which may itself be too wide."], "caution": "Some of these results are doubtful; see the notes after them.", "structure": {"cell": {"a": 13.068, "c": 9.537}, "sites": [["Ba", "3a", 0, 0, 0], ["Ba", "18f", 0.0365, 0.4678, 0.2994], ["Pd", "3b", 0, 0, 0.5], ["B", "18f", 0.057, 0.1881, 0.2545], ["O", "18f", 0.0096, 0.254, 0.2056], ["O", "18f", 0.0278, 0.1485, 0.3949], ["O", "18f", 0.0345, 0.866, 0.179]], "relaxed_in": "r²SCAN", "starting_structure": "a guess, made by putting other elements into another crystal's structure, and relaxing or resizing it with learned potentials", "slab": {"atoms": 192, "thickness_A": 17.9, "surface_cell": {"a": 9.87, "b": 16.18, "gamma": 81.1}}}, "values": {"mean_surface_energy_J_per_m2": null, "ionisation_energy_eV": null, "electron_affinity_eV": null}, "ground_state": {"method": "r²SCAN", "program": "dft", "energy_above_hull_meV_per_atom": 0, "magnetic_order": "none"}, "notes_on_the_results": {"notes": ["As cut, the slab has an electric field inside, from a polar cut or from charge that passes between its sides, and it wasn't relaxed. Another termination of this face needn't have one. Such a field tilts a slab's levels, and makes its energy depend on its thickness. So its figures are unreliable, and none is given as a value."], "on_the_method": {"known_error": "None applies, since it gives no value."}}, "run_times": {"this_property": ["The learned potential PET-OMat, first guess at the structure, which DFT may not use (32 atoms): 14 s on 4 vCPUs (AMD EPYC).", "The learned potential PET-OMat, screening and relaxations of candidate slabs, 5 runs: from 3.4 min (at most 128 atoms, 1 face) to 25 min (at most 128 atoms, 13 faces) on 16 vCPUs, summing to 48 min.", "r²SCAN single point, 19 runs: from 20 s (64 atoms, 9 k-points, cell with vacuum) to 35 min (192 atoms, 24 k-points, cell with vacuum) on 16 vCPUs, summing to 1.7 h.", "r²SCAN single point, 3 runs (32 atoms): from 15 s (36 k-points) to 51 s (45 k-points) on 4 vCPUs, summing to 81 s.", "r²SCAN relaxation in a fixed cell, 4 runs (4 k-points, cell with vacuum): from 26 s (64 atoms, 8 steps) to 58 s (96 atoms, 7 steps) on 16 vCPUs, summing to 2.5 min.", "r²SCAN single point with band energies, 2 runs (96 atoms, 9 k-points, cell with vacuum): 51 s (bands at 17 k-points) and 4.2 min (bands at 20 k-points) on 16 vCPUs.", "r²SCAN single point with band energies (32 atoms, 3×3×3 k-mesh, bands at 1 k-point): 15 s on 4 vCPUs (Intel Xeon).", "HSE06 single point with band energies (32 atoms, 3×3×3 k-mesh, bands at 2 k-points): 34 s on 16 vCPUs (AMD EPYC).", "HSE06 single point, 2 runs (64 atoms, 4 k-points, cell with vacuum): 1.8 to 2.8 min each on 16 vCPUs (Intel Xeon).", "Together these used 44 vCPU-hours.", "These runs were for 6 cuts of its faces together."]}}